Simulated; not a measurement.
{"series": "Adsorption of the radicals CH3, NH2, OH and F on bare amorphous Al₂O₃", "what_changes": "the element", "about": "These values are gathered from the members' own records, and the series may have further members that aren't given here. A pair of members is compared in the methods that have both. The methods disagree on it if two put it in opposite orders, each by more than any stated margin, and it's otherwise too close to tell if one is within that margin. Signs are counted likewise. A percentage is null where the mean size is within the margin. Agreement between methods doesn't show that they're right.", "quantities": [{"quantity": "adsorption energy, in eV", "methods_and_checks": ["Plane-wave PAW DFT, with one adsorbate in a periodic slab's cell. A learned potential proposed the poses, r²SCAN+rVV10 relaxed the best, and the other functionals took its lowest structure, which they relaxed again on metals and left as it was elsewhere, so another form may be lower in them. Each value is for the lowest structure found in which the adsorbate stays whole, counted from the clean slab and the free adsorbate, and is negative for binding. A member that reacted in every start, or in effect in its lowest structure, is missing. Reactions weren't searched for and no barrier was calculated, so a member with no remark on a lower product may be only metastable too. Members can also differ in their cell, as each one's coverage shows, and unlike surfaces in their slab's thickness and in how fully they're ended."], "members": [{"member": "NH2", "note": "0.9 per nm²; N bonded to the surface's Al at 1.89 Å; its class is unchecked against measurements. ", "r²SCAN+rVV10": -1.72, "rev-vdW-DF2": -1.8, "RPBE-D3": -1.65, "HSE06-D3": -1.57, "ωB97M-V": -1.41}, {"member": "OH", "note": "0.9 per nm²; O bonded to the surface's Al at 1.84 Å, with 1 Al–O bond of the slab opened; its class is unchecked against measurements. ", "r²SCAN+rVV10": -2.26, "rev-vdW-DF2": -2.33, "RPBE-D3": -1.98, "HSE06-D3": -1.96, "ωB97M-V": -1.92}, {"member": "F", "note": "0.9 per nm²; F bonded to the surface's Al at 1.81 Å, with 1 Al–O bond of the slab opened; its class is unchecked against measurements", "r²SCAN+rVV10": -3.33, "rev-vdW-DF2": -3.42, "RPBE-D3": -3.03, "HSE06-D3": -2.9, "ωB97M-V": -2.87}], "agreement": {"margin": 0.05, "all methods": {"on_each_member's_sign": {"agree": 3, "disagree": 0}, "on_each_pair's_order": {"agree": 3, "disagree": 0}}, "rev-vdW-DF2 against r²SCAN+rVV10": {"on_each_member's_sign": {"agree": 3, "disagree": 0}, "on_each_pair's_order": {"agree": 3, "disagree": 0}, "mean_difference": -0.08, "mean_absolute_difference_as_percent_of_the_mean_size": 3.3, "mean_absolute_difference_in_changes_between_members_as_percent_of_their_mean_size": 1.2}, "RPBE-D3 against r²SCAN+rVV10": {"on_each_member's_sign": {"agree": 3, "disagree": 0}, "on_each_pair's_order": {"agree": 3, "disagree": 0}, "mean_difference": 0.217, "mean_absolute_difference_as_percent_of_the_mean_size": 8.9, "mean_absolute_difference_in_changes_between_members_as_percent_of_their_mean_size": 14.3}, "HSE06-D3 against r²SCAN+rVV10": {"on_each_member's_sign": {"agree": 3, "disagree": 0}, "on_each_pair's_order": {"agree": 3, "disagree": 0}, "mean_difference": 0.293, "mean_absolute_difference_as_percent_of_the_mean_size": 12.0, "mean_absolute_difference_in_changes_between_members_as_percent_of_their_mean_size": 17.4}, "ωB97M-V against r²SCAN+rVV10": {"on_each_member's_sign": {"agree": 3, "disagree": 0}, "on_each_pair's_order": {"agree": 3, "disagree": 0}, "mean_difference": 0.37, "mean_absolute_difference_as_percent_of_the_mean_size": 15.2, "mean_absolute_difference_in_changes_between_members_as_percent_of_their_mean_size": 9.3}}}]}